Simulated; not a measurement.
{"formula": "Fr3RbTe2O8", "space_group": "P-3m1", "property": "relaxed structure and formation energy", "method": {"name": "r²SCAN", "program": "dft", "known_error": "On oxides and halides in our tests, it missed measured formation enthalpies by 0.07 eV per atom and volumes by 1% on average."}, "notes": ["A learned potential took the relaxation's first steps, and DFT finished it. No distortion of lower symmetry was looked for, except any that an order of spins or orbitals brings, so the crystal may be unstable against one.", "The values with spin–orbit coupling rest on a further run, with no atom moved. All the others leave it out.", "The hull is built from a list of measured and predicted phases of these elements, in the same method. Most of those were relaxed by a learned potential and then loosely by DFT, which in a few left the potential's cell as it was.", "A label such as Fr1 counts that element's sites, in the structure's order.", "Our list of phases has no other structure of this formula, so none was compared.", "Nearly all the compounds of Fr from which the hull is built are copies of like elements' compounds, so a missing competing phase is likelier than usual.", "Francium has no stable isotope, so this crystal is radioactive.", "The gap in r²SCAN is typically 20 to 30% too narrow, by our tests."], "values": {"formation_energy_eV_per_atom": -1.497, "energy_above_hull_meV_per_atom": 0, "band_gap_eV": 3.57, "gap_is_direct": false, "least_direct_gap_eV": 3.6, "density_g_per_cm3": 5.6, "volume_Å3_per_atom": 24.1, "magnetic_order": "none", "formation_energy_with_spin_orbit_eV_per_atom": -1.489, "band_gap_with_spin_orbit_eV": 3.55, "least_direct_gap_with_spin_orbit_eV": 3.55, "dimensions_of_bonding": 3, "is_polar": false, "nearest_neighbours_Å": {"Te–O": 1.81, "Rb–O": 2.83, "Fr–O": 2.91}, "neighbours": {"Fr1": "12 O (6 at 3.33 and 6 at 3.88 Å)", "Fr2": "10 O (1 at 2.91, 6 at 3.39 and 3 at 3.65 Å)", "Rb": "6 O at 2.83 Å [RbO₆ octahedron, angles 84 to 96°]", "Te": "4 O (1 at 1.81 and 3 at 1.83 Å) [TeO₄ tetrahedron]", "O1": "1 Te at 1.81 Å and 4 Fr (1 at 2.91 and 3 at 3.88 Å)", "O2": "1 Te at 1.83 Å, 1 Rb at 2.83 Å and 4 Fr (1 at 3.33, 2 at 3.39 and 1 at 3.65 Å)"}, "shortest_distances_of_other_pairs_Å": {"Fr–Te": 3.9}, "lowest_mixture_of_other_formulas": [{"formula": "Fr2TeO4", "space_group": "Pnma", "share_of_atoms": 0.75, "formation_energy_eV_per_atom": -1.484, "structure_is_by_analogy": true}, {"formula": "Rb2TeO4", "space_group": "P4_122", "share_of_atoms": 0.25, "formation_energy_eV_per_atom": -1.517, "structure_is_by_analogy": true}], "energy_above_that_mixture_meV_per_atom": -4}, "structure": {"cell": {"a": 6.724, "c": 8.618}, "sites": [["Fr", "1a", 0, 0, 0], ["Fr", "2d", "1/3", "2/3", 0.3338], ["Rb", "1b", 0, 0, 0.5], ["Te", "2d", "1/3", "2/3", 0.7861], ["O", "2d", "1/3", "2/3", -0.0036], ["O", "6i", 0.1873, 0.8127, 0.7084]], "relaxed_in": "r²SCAN", "before_relaxation": {"source": "a guess, made by putting other elements into another crystal's structure, with its cell estimated from like compounds, by learned potentials and a fit to DFT's volumes", "space_group": "P-3m1", "cell": {"a": 6.731, "c": 8.593}, "sites": [["Fr", "1a", 0, 0, 0], ["Fr", "2d", "1/3", "2/3", 0.3392], ["Rb", "1b", 0, 0, 0.5], ["Te", "2d", "1/3", "2/3", 0.7908], ["O", "2d", "1/3", "2/3", 0.006], ["O", "6i", 0.185, 0.815, 0.7101]]}}, "notes_on_the_results": {"notes": ["The formation energy is relative to bcc Fr (a calculated form, as the solid has never been made), bcc Rb, trigonal Te and O₂ molecules.", "The relaxed crystal is itself among the listed phases, one built by analogy with a form of Cs₃RbTe₂O₈.", "No moments survive from a start with parallel spins.", "The band gap is indirect, from K to Γ. The least direct gap lies at Γ."]}, "run_times": {"relaxation_and_ground_state": ["The learned potential PET-MAD, first guess at the structure, which DFT may not use (14 atoms): 18 s on 4 vCPUs (Intel Xeon).", "r²SCAN single point, 3 runs (14 atoms): from 13 s (18 k-points) to 45 s (36 k-points, spin-polarised) on 4 vCPUs (Intel Xeon), summing to 81 s.", "r²SCAN relaxation (14 atoms, 36 k-points, 6 steps): 71 s on 4 vCPUs (Intel Xeon).", "r²SCAN single point with band energies, 2 runs (14 atoms, 36 k-points): 18 s (bands at 6 k-points) and 27 s (bands at 25 k-points) on 4 vCPUs (Intel Xeon).", "r²SCAN+SOC single point with band energies (14 atoms, 18 k-points, bands at 9 k-points): 51 s on 16 vCPUs (Intel Xeon).", "Together these used 28 vCPU-minutes."]}}